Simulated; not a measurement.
{"reaction": "TaCl5 + SiHCl → Ta(SiHCl2)Cl4", "what": "Insertion in the gas: SiHCl inserts into the Ta–Cl bond.", "about": "One reaction of two uncharged molecules in the gas. The first is a precursor for atomic layer or chemical vapour deposition, a fragment of one or the product of its earlier exchanges, and the other a co-reactant, etchant, by-product or radical that it may meet. Such reactions run where doses overlap, and are only analogues of those on a surface. The reaction was listed by rule, so the same pair may react faster in another way, and its molecules may never have been made. Each is taken as a monomer, though some, such as BH3 and many of Al's, dimerise. Formulas show which atoms are joined, and no multiple bonds.", "method": {"program": "PySCF 2.15.1, in Gaussian basis sets with density fitting. Elements beyond Kr have scalar-relativistic core potentials, and lighter ones no relativity.", "search": "The learned potential OrbMol-v2 searched each molecule's shapes, conformers and spins. It sought the path from random guesses with the bonds half made, and by drawing the free molecules together, and followed each saddle down on both sides. Isomers of one complex are taken to interconvert freely.", "structures": "The lowest few forms of each molecule and the lowest path's saddles were relaxed in ωB97X-D3(BJ), in def2-TZVP with def2-SVP on C and H. So were that path's intermediates, and the reactants' complex and the deepest one where the potential binds them by over 34 kJ/mol, in one whole spin. That functional also gave the harmonic vibrations (by finite differences), the dipoles, the Mayer bond orders and the Hirshfeld charges, whose free atoms are spherical, spin-restricted Hartree–Fock ones.", "energies": "Single points on those structures in def2-TZVPD, with no counterpoise correction. ωB97M-V is the main method, and each molecule has the spin that is lowest in it. Open shells are unrestricted, and so is a singlet saddle, pair's complex or molecule with a partly filled d shell, where ωB97X-D3(BJ) finds that lower. Those states were tested for stability only in that functional, from which the others start. The d⁰ molecules of Cr, Ru and Os were tested too, unless a doubt says otherwise, but are taken as open shells only where all four functionals prefer that by 8 kJ/mol or more, since exact exchange favours it. Other singlet molecules are restricted and untested. r²SCAN has no exact exchange, and usually puts barriers too low. Spin–orbit coupling is left out, but for the levels of free O, OH and halogen atoms, which are from separate first-order PBE0 runs in our DFT code.", "CCSD(T)": "On restricted Hartree–Fock orbitals with a frozen core, in def2-TZVPP, plus MP2's change on going to def2-QZVPP. It isn't extrapolated to a complete basis. Transition metals' outer s and p shells, and the d shells of Ga to Br and In to I, are correlated in these valence bases with no counterpoise correction, which overbinds their saddles and complexes (by up to 26 kJ/mol, or 39%, in a few tests in MP2).", "thermal_terms": "Ideal gases at 1 bar, of rigid rotors with unscaled harmonic vibrations, each in one conformer. The entropy of modes under about 100 cm⁻¹ is damped by Grimme's formula. All the methods share these terms.", "rates": "Transition-state theory from the free reactants over each saddle, with Eckart's tunnelling. That is in series with their meeting, as hard spheres 5 Å across, and with the products' parting, by detailed balance with such a meeting (or for a single product, with its falling apart at kT/h). They're forward rates, in the limit of high pressure, with any complex in a steady state. An error of 10 kJ/mol changes one eightfold at 300 °C. The shared entropies' error can be tenfold too, and isn't in the spread."}, "known_errors": ["Against measurements on small molecules, ωB97M-V missed three of our five marks. Its reaction enthalpies are off by 7 kJ/mol on average (8%) in 27 cases with no transition metal, which passed, and by 20 (24%) in 14 with one, which missed. Its 16 rates of abstraction are off threefold on average, which passed. Its 12 other rates are off twentyfold, and their changes between like cases by 106%, which missed. The worst are its only two of transition metals: Ti(NMe2)4 with NH3 is ten million times too slow, for no known reason, and Fe(CO)4 with H2, which changes spin, 20,000 times too fast. Its 20 activation energies are off by 7 kJ/mol (42%), which missed. In that order CCSD(T), which lacks that Ti case, is off by 6%, 16%, elevenfold, eightfold and 21%. Four more cases have no calculated rate. Nearly all the rates are of silanes and germanes, and none is of Mo, W, Ru, Rh or Ir, nor of an exchange between centres, a silylation, an addition to an oxo or a transfer of O.", "In 47 random cases with a rate, most of them small, a separate search from other random starts gave one over ten times higher in 1 (2%), by 300,000 times, and over ten times lower in 2.", "DFT refines only the potential's lowest saddle for a stage, unless that fails. "], "molecules": {"TaCl5": {"spin": "singlet", "reacting_bonds": ["Ta–Cl 2.27 Å, order 1.22"], "charges_e": ["Ta +0.61"], "dipole_D": 0.0, "symmetry_number": 6}, "SiHCl": {"spin": "singlet", "dipole_D": 1.05, "symmetry_number": 1}, "Ta(SiHCl2)Cl4": {"spin": "singlet", "reacting_bonds": ["Ta–Si 2.55 Å, order 0.86", "Si–Cl 2.04 Å, order 1.20"], "charges_e": ["Ta +0.46", "Si +0.20"], "dipole_D": 1.02, "symmetry_number": 1}}, "the_parted_bond_in_the_product": "Ta–Cl 4.09 Å, order 0.03", "reaction_enthalpy_at_298_K_kJ_mol": {"ωB97M-V": -162.6, "PW6B95-D3(BJ)": -172.8, "PBE0-D3(BJ)": -180.5, "r²SCAN-D4": -175.0, "CCSD(T)": -163.8, "range": "17.9 kJ/mol, 10% of their mean size", "signs": "agree"}, "of_which_zero_point_kJ_mol": 11.1, "reaction_entropy_at_298_K_J_mol_K": -161.9, "ωB97M-V_reaction_free_energy_at_1_bar_kJ_mol": {"100 °C": -101.8, "200 °C": -85.1, "300 °C": -68.6, "400 °C": -52.1}, "paths": [{"whole_spin": "singlet", "tries": 64, "path": "The lowest found. A lower one may exist.", "stages": [{"no_barrier": "On the potential the free reactants can fall together into the product with no barrier. ωB97X-D3(BJ) single points at 22 places on that approach, from +0 to -216 kJ/mol over those molecules in their lowest spins, show none over 4 kJ/mol, though one between two of them wouldn't show, and that functional and basis tend to bind more than ωB97M-V does."}], "lowest_complexes_found": [{"what": "the reactants' complex", "enthalpy_over_the_free_reactants_at_298_K_kJ_mol": {"ωB97M-V": -96.1, "PW6B95-D3(BJ)": -106.2, "PBE0-D3(BJ)": -107.6, "r²SCAN-D4": -103.7, "range": "11.5 kJ/mol, 11% of their mean size", "signs": "agree"}, "entropy_at_298_K_J_mol_K": -161.0, "parting": ["Ta–Cl 2.52 Å, order 0.57"], "forming": ["Ta–Si 3.18 Å, order 0.21", "Si–Cl 2.30 Å, order 0.69"], "other_bonds_between_the_two": ["Ta–H 1.92 Å, order 0.43"], "charge_on_the_first_reactants_atoms_e": 0.05}]}], "rates": {"no_saddle": "The methods enter only by the reaction's free energy, so their agreement says nothing of the rate's error.", "°C": [100, 200, 300, 400], "log10_rate_constant_cm3_per_molecule_and_s": {"hard spheres": [-9.5, -9.5, -9.4, -9.4]}, "ωB97M-V_log10_chance_per_collision": [0.0, 0.0, 0.0, 0.0], "ωB97M-V_limited_at_300_°C_by": "the reactants' meeting, so this is only a ceiling, and the need to line up can make the real rate far lower"}, "doubts": ["A single product has to lose its energy in collisions, so at a reactor's low pressure the rate can be far lower, or the product may fall apart in another way."], "notes_on_the_results": {"doubts": ["In the product an atom bridges the metal and a Si (Si–Cl 2.12 Å, order 0.96), which its formula doesn't show."]}, "run_times": ["search over shapes, conformers and spins, with the learned potential OrbMol-v2, 3 runs (3 to 9 atoms): 14 to 42 s each on 4 vCPUs (AMD EPYC).", "ωB97X-D3(BJ) relaxations and vibrations, and single points in four functionals, in PySCF (6 atoms): 623 s on 8 vCPUs (AMD EPYC).", "ωB97X-D3(BJ) relaxations and vibrations, and single points in four functionals, in PySCF (3 atoms): 33 s on 4 vCPUs (AMD EPYC).", "ωB97X-D3(BJ) relaxations and vibrations, and single points in four functionals, in PySCF (9 atoms): 516 s on 16 vCPUs (AMD EPYC).", "search for a reaction's path, with the learned potential OrbMol-v2 (9 atoms): 184 s on 16 vCPUs (AMD EPYC).", "ωB97X-D3(BJ) single points along a path, in PySCF (9 atoms): 589 s on 16 vCPUs (AMD EPYC).", "ωB97X-D3(BJ) relaxation of a complex, its vibrations, and single points in four functionals, in PySCF (9 atoms): 1,586 s on 16 vCPUs (AMD EPYC).", "CCSD(T) in a triple-zeta basis, and MP2 in that and a quadruple-zeta one, in PySCF, 2 runs (6 to 9 atoms): 460 to 2,304 s each on 16 vCPUs (AMD EPYC).", "CCSD(T) in a triple-zeta basis, and MP2 in that and a quadruple-zeta one, in PySCF (3 atoms): 40 s on 4 vCPUs (AMD EPYC)."]}